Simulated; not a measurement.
{"formula": "Ca2AcRuO6", "space_group": "Pc", "property": "magnetic ordering temperature, exchange couplings and magnons", "method": {"name": "r²SCAN fit to collinear orders' energies, with a classical Monte Carlo", "program": "The DFT code and UppASD 6.0.2", "known_error": "On insulators in our tests, it came within a quarter of the measured ordering temperature for 8 of 17, and was mostly too high."}, "notes": ["The couplings are from the energies of collinear orders, with the relaxed crystal held. 21 runs were made, in cells of up to 40 atoms. The k-meshes have 16 to 36 points.", "The magnons are from linear spin-wave theory without anisotropy.", "The Curie–Weiss temperature is much rougher than an ordering temperature, and can have the wrong sign where couplings compete.", "A coupling's neighbours are the number of such pairs that an atom of its first site has, on average.", "With the same couplings, quantum spins S would have mean-field and Curie–Weiss temperatures (S + 1)/S times as large as these classical ones.", "The values leave out spin–orbit coupling.", "The remaining notes are on the crystal's structure and ground state.", "The magnetic orders were compared without spin–orbit coupling, which is strong on Ru, and can change which is lowest.", "r²SCAN can choose the wrong magnetic order, or give one to a crystal that really has none."], "caution": "Some of these results are doubtful; see the notes after them.", "structure": {"cell": {"a": 5.692, "b": 5.867, "c": 9.891, "beta": 124.69}, "sites": [["Ca", "2a", 0, 0.192, 0], ["Ca", "2a", 0.2665, 0.2499, 0.7494], ["Ac", "2a", 0.525, 0.2943, 0.4972], ["Ru", "2a", 0.7643, 0.248, 0.2464], ["O", "2a", 0.0815, 0.2071, 0.4773], ["O", "2a", 0.428, 0.28, 0.0194], ["O", "2a", 0.5398, 0.055, 0.2931], ["O", "2a", 0.6487, 0.4718, 0.8057], ["O", "2a", 0.8997, 0.0196, 0.6914], ["O", "2a", 0.9948, 0.4308, 0.1967]], "relaxed_in": "r²SCAN", "starting_structure": "a guess, made by putting other elements into another crystal's structure, and relaxing or resizing it with learned potentials"}, "values": {"neel_temperature_K": 23, "mean_field_temperature_K": 41, "curie_weiss_temperature_K": -103, "model_keeps_the_order": true, "magnon_bandwidth_meV": 9.2, "fastest_magnon_speed_km_per_s": 5.1, "slowest_magnon_speed_km_per_s": 3.2, "mean_spins_with_what_they_induce_μB": {"Ru": 3.0}, "chief_couplings": [{"pair": "Ru–Ru", "distance_Å": 5.69, "neighbours": 2, "spins": "opposed", "J_meV": -1.38}, {"pair": "Ru–Ru", "distance_Å": 5.74, "neighbours": 2, "spins": "parallel", "J_meV": -2.41}, {"pair": "Ru–Ru", "distance_Å": 5.77, "neighbours": 2, "spins": "opposed", "J_meV": -2.98}, {"pair": "Ru–Ru", "distance_Å": 5.77, "neighbours": 2, "spins": "opposed", "J_meV": -2.02}, {"pair": "Ru–Ru", "distance_Å": 5.79, "neighbours": 2, "spins": "parallel", "J_meV": -1.24}, {"pair": "Ru–Ru", "distance_Å": 5.87, "neighbours": 2, "spins": "opposed", "J_meV": -2.9}, {"pair": "Ru–Ru", "distance_Å": 8.13, "neighbours": 2, "spins": "opposed", "J_meV": -0.08}, {"pair": "Ru–Ru", "distance_Å": 8.17, "neighbours": 2, "spins": "parallel", "J_meV": -0.35}]}, "ground_state": {"method": "r²SCAN", "program": "dft", "energy_above_hull_meV_per_atom": 0, "magnetic_order": "antiferromagnetic"}, "notes_on_the_results": {"notes": ["They are fitted to E = −Σ J e·e over pairs of unit vectors, so a positive J favours parallel spins. There are 8 couplings, out to 8.2 Å, which take in those of longer bonds. The fit has no separate term for one bond within that reach, at 8.17 Å, so its coupling is either missing or taken in by others. The fit misses the energies by 0.08 meV per spin, where those energies span 19 meV per spin.", "All of one atom's couplings add up to: Ru +10.7 meV. In such a sum each counts as positive where it favours this order. In the model, parallel spins lie 19 meV per spin above this order, with the structure held.", "In the model this order is stable against every small turn, so no spiral, canting or other order lies lower.", "Couplings that oppose this order cancel 43% of those that favour it. The Monte Carlo's figure is sensitive to errors in that share.", "The remaining notes are on the crystal's structure and ground state.", "Without a U, the gap in r²SCAN of a compound with moments on an open d shell can be several times too narrow."]}, "run_times": {"this_property": ["r²SCAN single point, 20 runs (spin-polarised): from 15 s (20 atoms, 36 k-points) to 2.1 min (40 atoms, 18 k-points) on 16 vCPUs, summing to 19 min.", "r²SCAN single point (20 atoms, 36 k-points, spin-polarised): 2.0 min on 4 vCPUs (Intel Xeon).", "UppASD, classical Heisenberg Monte Carlo temperature scan with the model's ground state and spin waves (4 spins and 32 couplings per cell, supercells of some thousands of spins): 16 s on 16 vCPUs (AMD EPYC).", "Together these used 5.3 vCPU-hours."]}}